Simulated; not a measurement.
{"formula": "Sb3TeCl7", "space_group": "Cm", "property": "Bader charges", "method": {"name": "r²SCAN+rVV10, with Bader's analysis of the density", "program": "our DFT code", "known_error": "In our tests on over 100 crystals, our DFT code's and VASP's mean charges of an element differed by 0.01 e in the median, and by about 0.3 e at most, in perchlorates, where our DFT code's match a calculation with all the electrons."}, "notes": ["Sites are numbered by element in the order of the structure's list, and are given only where an element's atoms differ by 0.05 e or more.", "A Bader charge is not an oxidation state: in a salt it's usually smaller, and in an alloy it also counts how the atoms share the space.", "Our own script averages the atoms' charges, and gives any maximum of the density on a bond between two like atoms of a non-metal or metalloid to those atoms.", "The values leave out spin–orbit coupling.", "The remaining notes are on the crystal's structure and ground state.", "The gap of a halide in r²SCAN+rVV10 is typically 25 to 35% too narrow, by our tests.", "With spin–orbit coupling a gap in r²SCAN+rVV10 is usually too narrow, so it needn't be nearer the real one than the gap without."], "caution": "The crystal's structure or ground state is in some doubt; see the notes after the results.", "structure": {"cell": {"a": 12.496, "b": 7.975, "c": 9.673, "beta": 132.47}, "sites": [["Sb", "2a", 0, 0, 0], ["Sb", "4b", 0.2826, 0.2496, 0.4987], ["Te", "2a", 0.0446, 0, 0.3283], ["Cl", "2a", 0.4734, 0, 0.6348], ["Cl", "2a", 0.5904, 0, 0.352], ["Cl", "2a", 0.9982, 0, 0.6536], ["Cl", "4b", 0.2491, 0.2571, 0.2216], ["Cl", "4b", 0.3222, 0.2749, 0.8616]], "relaxed_in": "r²SCAN+rVV10", "starting_structure": "a guess, made by putting other elements into a known structure and scaling its cell"}, "values": {"mean_charges_e": {"Sb": 1.43, "Te": -0.26, "Cl": -0.57}, "charges_of_unlike_sites_e": {"Sb1": 1.37, "Sb2": 1.46, "Cl1": -0.58, "Cl2": -0.57, "Cl3": -0.62, "Cl4": -0.56, "Cl5": -0.56}, "mean_basin_volumes_Å3": {"Sb": 22.0, "Te": 39.9, "Cl": 33.4}}, "ground_state": {"method": "r²SCAN+rVV10", "program": "our DFT code", "energy_above_hull_meV_per_atom": 74, "magnetic_order": "none"}, "notes_on_the_results": {"notes": ["The basins leave out 4% of the cell, where the density is under 0.001 electrons per bohr³.", "The remaining notes are on the crystal's structure and ground state.", "The crystal's relaxation moved far from the starting structure."]}, "run_times": {"this_property": ["Our DFT code, r²SCAN+rVV10 single point with Bader charges (11 atoms, 108 k-points): 28 s on 16 vCPUs (Intel Xeon)."]}}